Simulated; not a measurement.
{"formula": "Zr3RhIr2", "space_group": "Immm", "property": "Bader charges", "method": {"name": "r²SCAN, with Bader's analysis of the density", "program": "our DFT code", "known_error": "In our tests on over 100 crystals, our DFT code's and VASP's mean charges of an element differed by 0.01 e in the median, and by about 0.3 e at most, in perchlorates, where our DFT code's match a calculation with all the electrons."}, "notes": ["A Bader charge is not an oxidation state: in a salt it's usually smaller, and in an alloy it also counts how the atoms share the space.", "Our own script averages the atoms' charges, and gives any maximum of the density on a bond between two like atoms of a non-metal or metalloid to those atoms.", "Electrons between the atoms, as in an electride, count as an atom's unless the density has a maximum there.", "The values leave out spin–orbit coupling."], "structure": {"cell": {"a": 3.335, "b": 4.318, "c": 15.23}, "sites": [["Zr", "2a", 0, 0, 0], ["Zr", "4j", 0.5, 0, 0.3228], ["Rh", "2c", 0.5, 0.5, 0], ["Ir", "4j", 0.5, 0, 0.1433]], "relaxed_in": "r²SCAN", "starting_structure": "a guess, made by putting other elements into another crystal's structure, and relaxing or resizing it with learned potentials"}, "values": {"mean_charges_e": {"Zr": 1.71, "Rh": -1.16, "Ir": -1.98}, "mean_basin_volumes_Å3": {"Zr": 13.0, "Rh": 20.7, "Ir": 24.9}}, "ground_state": {"method": "r²SCAN", "program": "our DFT code", "energy_above_hull_meV_per_atom": 0, "magnetic_order": "none"}, "run_times": {"this_property": ["Our DFT code, r²SCAN single point with Bader charges (6 atoms, 972 k-points): 28 s on 4 vCPUs (AMD EPYC)."]}}